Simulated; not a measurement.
{"series": "On the fivefold site of the (01-12) face of a trifluoride of corner-sharing octahedra, a metal atom takes 1 NH₃", "what_changes": "the compound", "about": "These values are gathered from the members' own records, and the series may have further members that aren't given here. A pair of members is compared in the methods that have both. The methods disagree on it if two put it in opposite orders, each by more than any stated margin, and it's otherwise too close to tell if one is within that margin. Signs are counted likewise. A percentage is null where the mean size is within the margin. Agreement between methods doesn't show that they're right.", "quantities": [{"quantity": "the energy to take up the last ligand, in eV", "methods_and_checks": ["A model of a step in thermal atomic layer etching. Materials and reagents are varied systematically, so this pair needn't be a known or workable etch. Each value is the energy of its equation's right side less the left, so a large positive one is a very unfavourable step. What isn't in square brackets is a gas. Each gas is the one written molecule, though some would condense or form dimers, as those of Al and Ga do strongly. Plane-wave PAW DFT, with no zero-point terms. Learned potentials proposed the structures, r²SCAN+rVV10 converged them, and any other method is a single point on those. RPBE has no dispersion term, so can put a state that dispersion binds, as it does a large adsorbed molecule, far too high. This sort of step hasn't been checked against measurements on surfaces. With two or more ligands on the atom, one search alone can miss a far lower form. "], "members": [{"member": "AlF₃", "note": "[surface] + NH₃ → [Al with 1 NH₃].", "r²SCAN+rVV10": -2.5, "HSE06-D3(BJ)": -2.4, "rev-vdW-DF2": -2.29, "RPBE": -1.69, "ωB97M-V": -2.42}, {"member": "GaF₃", "note": "[surface] + NH₃ → [Ga with 1 NH₃].", "r²SCAN+rVV10": -2.54, "HSE06-D3(BJ)": -2.41, "rev-vdW-DF2": -2.3, "RPBE": -1.66, "ωB97M-V": -2.46}], "agreement": {"margin": 0.03, "all methods but RPBE": {"on_each_member's_sign": {"agree": 2, "disagree": 0}, "on_each_pair's_order": {"agree": 0, "disagree": 0, "too_close_to_tell": 1}}, "all methods": {"on_each_member's_sign": {"agree": 2, "disagree": 0}, "on_each_pair's_order": {"agree": 0, "disagree": 0, "too_close_to_tell": 1}}, "HSE06-D3(BJ) against r²SCAN+rVV10": {"on_each_member's_sign": {"agree": 2, "disagree": 0}, "on_each_pair's_order": {"agree": 0, "disagree": 0, "too_close_to_tell": 1}, "mean_difference": 0.115, "mean_absolute_difference_as_percent_of_the_mean_size": 4.6, "mean_absolute_difference_in_changes_between_members_as_percent_of_their_mean_size": 75.0}, "rev-vdW-DF2 against r²SCAN+rVV10": {"on_each_member's_sign": {"agree": 2, "disagree": 0}, "on_each_pair's_order": {"agree": 0, "disagree": 0, "too_close_to_tell": 1}, "mean_difference": 0.225, "mean_absolute_difference_as_percent_of_the_mean_size": 8.9, "mean_absolute_difference_in_changes_between_members_as_percent_of_their_mean_size": 75.0}, "ωB97M-V against r²SCAN+rVV10": {"on_each_member's_sign": {"agree": 2, "disagree": 0}, "on_each_pair's_order": {"agree": 1, "disagree": 0}, "mean_difference": 0.08, "mean_absolute_difference_as_percent_of_the_mean_size": 3.2, "mean_absolute_difference_in_changes_between_members_as_percent_of_their_mean_size": 0.0}, "RPBE against r²SCAN+rVV10": {"on_each_member's_sign": {"agree": 2, "disagree": 0}, "on_each_pair's_order": {"agree": 0, "disagree": 0, "too_close_to_tell": 1}, "mean_difference": 0.845, "mean_absolute_difference_as_percent_of_the_mean_size": 33.5, "mean_absolute_difference_in_changes_between_members_as_percent_of_their_mean_size": 175.0}}}, {"quantity": "the energy for the atom to leave with its ligands, in eV", "methods_and_checks": ["A model of a step in thermal atomic layer etching. Materials and reagents are varied systematically, so this pair needn't be a known or workable etch. Each value is the energy of its equation's right side less the left, so a large positive one is a very unfavourable step. What isn't in square brackets is a gas. Each gas is the one written molecule, though some would condense or form dimers, as those of Al and Ga do strongly. Plane-wave PAW DFT, with no zero-point terms. Learned potentials proposed the structures, r²SCAN+rVV10 converged them, and any other method is a single point on those. RPBE has no dispersion term, so can put a state that dispersion binds, as it does a large adsorbed molecule, far too high. This sort of step hasn't been checked against measurements on surfaces. With two or more ligands on the atom, one search alone can miss a far lower form. "], "members": [{"member": "AlF₃", "note": "[Al with 1 NH₃] → [vacancy] + AlF₃(NH₃). In r²SCAN+rVV10 the vacancy can heal by 0.7 eV.", "r²SCAN+rVV10": 6.32, "HSE06-D3(BJ)": 5.81, "rev-vdW-DF2": 5.35, "RPBE": 3.44, "ωB97M-V": 6.09}, {"member": "GaF₃", "note": "[Ga with 1 NH₃] → [vacancy] + GaF₃(NH₃). In r²SCAN+rVV10 the vacancy can heal by 1.1 eV.", "r²SCAN+rVV10": 5.57, "HSE06-D3(BJ)": 4.98, "rev-vdW-DF2": 4.49, "RPBE": 2.64, "ωB97M-V": 5.34}], "agreement": {"margin": 0.03, "all methods but RPBE": {"on_each_member's_sign": {"agree": 2, "disagree": 0}, "on_each_pair's_order": {"agree": 1, "disagree": 0}}, "all methods": {"on_each_member's_sign": {"agree": 2, "disagree": 0}, "on_each_pair's_order": {"agree": 1, "disagree": 0}}, "HSE06-D3(BJ) against r²SCAN+rVV10": {"on_each_member's_sign": {"agree": 2, "disagree": 0}, "on_each_pair's_order": {"agree": 1, "disagree": 0}, "mean_difference": -0.55, "mean_absolute_difference_as_percent_of_the_mean_size": 9.3, "mean_absolute_difference_in_changes_between_members_as_percent_of_their_mean_size": 10.7}, "rev-vdW-DF2 against r²SCAN+rVV10": {"on_each_member's_sign": {"agree": 2, "disagree": 0}, "on_each_pair's_order": {"agree": 1, "disagree": 0}, "mean_difference": -1.03, "mean_absolute_difference_as_percent_of_the_mean_size": 17.2, "mean_absolute_difference_in_changes_between_members_as_percent_of_their_mean_size": 14.7}, "ωB97M-V against r²SCAN+rVV10": {"on_each_member's_sign": {"agree": 2, "disagree": 0}, "on_each_pair's_order": {"agree": 1, "disagree": 0}, "mean_difference": -0.23, "mean_absolute_difference_as_percent_of_the_mean_size": 3.9, "mean_absolute_difference_in_changes_between_members_as_percent_of_their_mean_size": 0.0}, "RPBE against r²SCAN+rVV10": {"on_each_member's_sign": {"agree": 2, "disagree": 0}, "on_each_pair's_order": {"agree": 1, "disagree": 0}, "mean_difference": -2.91, "mean_absolute_difference_as_percent_of_the_mean_size": 48.9, "mean_absolute_difference_in_changes_between_members_as_percent_of_their_mean_size": 6.7}}}, {"quantity": "the energy of the whole removal from this site, in eV", "methods_and_checks": ["A model of a step in thermal atomic layer etching. Materials and reagents are varied systematically, so this pair needn't be a known or workable etch. Each value is the energy of its equation's right side less the left, so a large positive one is a very unfavourable step. What isn't in square brackets is a gas. Each gas is the one written molecule, though some would condense or form dimers, as those of Al and Ga do strongly. Plane-wave PAW DFT, with no zero-point terms. Learned potentials proposed the structures, r²SCAN+rVV10 converged them, and any other method is a single point on those. RPBE has no dispersion term, so can put a state that dispersion binds, as it does a large adsorbed molecule, far too high. This sort of step hasn't been checked against measurements on surfaces. With two or more ligands on the atom, one search alone can miss a far lower form. "], "members": [{"member": "AlF₃", "note": "[surface] + NH₃ → [vacancy] + AlF₃(NH₃). In r²SCAN+rVV10 the vacancy can heal by 0.7 eV.", "r²SCAN+rVV10": 3.82, "HSE06-D3(BJ)": 3.41, "rev-vdW-DF2": 3.06, "RPBE": 1.74, "ωB97M-V": 3.67}, {"member": "GaF₃", "note": "[surface] + NH₃ → [vacancy] + GaF₃(NH₃). In r²SCAN+rVV10 the vacancy can heal by 1.1 eV.", "r²SCAN+rVV10": 3.02, "HSE06-D3(BJ)": 2.58, "rev-vdW-DF2": 2.19, "RPBE": 0.98, "ωB97M-V": 2.89}], "agreement": {"margin": 0.03, "all methods but RPBE": {"on_each_member's_sign": {"agree": 2, "disagree": 0}, "on_each_pair's_order": {"agree": 1, "disagree": 0}}, "all methods": {"on_each_member's_sign": {"agree": 2, "disagree": 0}, "on_each_pair's_order": {"agree": 1, "disagree": 0}}, "HSE06-D3(BJ) against r²SCAN+rVV10": {"on_each_member's_sign": {"agree": 2, "disagree": 0}, "on_each_pair's_order": {"agree": 1, "disagree": 0}, "mean_difference": -0.425, "mean_absolute_difference_as_percent_of_the_mean_size": 12.4, "mean_absolute_difference_in_changes_between_members_as_percent_of_their_mean_size": 3.8}, "rev-vdW-DF2 against r²SCAN+rVV10": {"on_each_member's_sign": {"agree": 2, "disagree": 0}, "on_each_pair's_order": {"agree": 1, "disagree": 0}, "mean_difference": -0.795, "mean_absolute_difference_as_percent_of_the_mean_size": 23.2, "mean_absolute_difference_in_changes_between_members_as_percent_of_their_mean_size": 8.8}, "ωB97M-V against r²SCAN+rVV10": {"on_each_member's_sign": {"agree": 2, "disagree": 0}, "on_each_pair's_order": {"agree": 1, "disagree": 0}, "mean_difference": -0.14, "mean_absolute_difference_as_percent_of_the_mean_size": 4.1, "mean_absolute_difference_in_changes_between_members_as_percent_of_their_mean_size": 2.5}, "RPBE against r²SCAN+rVV10": {"on_each_member's_sign": {"agree": 2, "disagree": 0}, "on_each_pair's_order": {"agree": 1, "disagree": 0}, "mean_difference": -2.06, "mean_absolute_difference_as_percent_of_the_mean_size": 60.2, "mean_absolute_difference_in_changes_between_members_as_percent_of_their_mean_size": 5.0}}}, {"quantity": "the energy of the whole removal from the bulk crystal, in eV", "methods_and_checks": ["A model of a step in thermal atomic layer etching. Materials and reagents are varied systematically, so this pair needn't be a known or workable etch. Each value is the energy of its equation's right side less the left, so a large positive one is a very unfavourable step. What isn't in square brackets is a gas. Each gas is the one written molecule, though some would condense or form dimers, as those of Al and Ga do strongly. Plane-wave PAW DFT, with no zero-point terms. Learned potentials proposed the structures, r²SCAN+rVV10 converged them, and any other method is a single point on those. RPBE has no dispersion term, so can put a state that dispersion binds, as it does a large adsorbed molecule, far too high. This sort of step hasn't been checked against measurements on surfaces. With two or more ligands on the atom, one search alone can miss a far lower form. "], "members": [{"member": "AlF₃", "note": "[Al's share of the crystal] + NH₃ → AlF₃(NH₃).", "r²SCAN+rVV10": 1.56, "HSE06-D3(BJ)": 1.32, "rev-vdW-DF2": 1.13, "RPBE": 0.32, "ωB97M-V": 1.46}, {"member": "GaF₃", "note": "[Ga's share of the crystal] + NH₃ → GaF₃(NH₃).", "r²SCAN+rVV10": 1.19, "HSE06-D3(BJ)": 0.87, "rev-vdW-DF2": 0.67, "RPBE": -0.16, "ωB97M-V": 1.09}], "agreement": {"margin": 0.03, "all methods but RPBE": {"on_each_member's_sign": {"agree": 2, "disagree": 0}, "on_each_pair's_order": {"agree": 1, "disagree": 0}}, "all methods": {"on_each_member's_sign": {"agree": 1, "disagree": 1}, "on_each_pair's_order": {"agree": 1, "disagree": 0}}, "HSE06-D3(BJ) against r²SCAN+rVV10": {"on_each_member's_sign": {"agree": 2, "disagree": 0}, "on_each_pair's_order": {"agree": 1, "disagree": 0}, "mean_difference": -0.28, "mean_absolute_difference_as_percent_of_the_mean_size": 20.4, "mean_absolute_difference_in_changes_between_members_as_percent_of_their_mean_size": 21.6}, "rev-vdW-DF2 against r²SCAN+rVV10": {"on_each_member's_sign": {"agree": 2, "disagree": 0}, "on_each_pair's_order": {"agree": 1, "disagree": 0}, "mean_difference": -0.475, "mean_absolute_difference_as_percent_of_the_mean_size": 34.5, "mean_absolute_difference_in_changes_between_members_as_percent_of_their_mean_size": 24.3}, "ωB97M-V against r²SCAN+rVV10": {"on_each_member's_sign": {"agree": 2, "disagree": 0}, "on_each_pair's_order": {"agree": 1, "disagree": 0}, "mean_difference": -0.1, "mean_absolute_difference_as_percent_of_the_mean_size": 7.3, "mean_absolute_difference_in_changes_between_members_as_percent_of_their_mean_size": 0.0}, "RPBE against r²SCAN+rVV10": {"on_each_member's_sign": {"agree": 1, "disagree": 1}, "on_each_pair's_order": {"agree": 1, "disagree": 0}, "mean_difference": -1.29, "mean_absolute_difference_as_percent_of_the_mean_size": 94.2, "mean_absolute_difference_in_changes_between_members_as_percent_of_their_mean_size": 29.7}}}]}